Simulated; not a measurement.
{"series": "I in intermetallic compounds, at vacancies", "what_changes": "the host", "about": "These values are gathered from the members' own records, and the series may have further members that aren't given here. A pair of members is compared in the methods that have both. The methods disagree on it if two put it in opposite orders, each by more than any stated margin, and it's otherwise too close to tell if one is within that margin. Signs are counted likewise. A percentage is null where the mean size is within the margin. Agreement between methods doesn't show that they're right.", "quantities": [{"quantity": "the static solution energy from the guest's element, with the removed atom going to its own pure element, in eV", "methods_and_checks": ["The guest's element is taken as I₂ gas, which is not its standard state. Calculated in VASP, in an ideal crystal, at r²SCAN's structures, which began from learned potentials' searches. The other methods are single points. We found no sound measurement for this sort of guest and host, so these values are unchecked."], "members": [{"member": "Al₃Sc (Al site)", "note": "In the lowest interstitial at least one of the host's atoms has left its own site, which may take a high barrier. The values assume that such an atom stays near, though it may go off altogether and leave the guest with a vacancy. Its own record lists a doubt.", "r²SCAN": 3.09, "r²SCAN+rVV10": 2.85, "PBEsol": 2.5, "RPBE": 3.11}, {"member": "Al₃Sc (Sc site)", "note": "In the lowest interstitial at least one of the host's atoms has left its own site, which may take a high barrier. The values assume that such an atom stays near, though it may go off altogether and leave the guest with a vacancy. That vacancy isn't a plain one: with the guest a host atom takes another element's site. Its own record lists a doubt.", "r²SCAN": 5.59, "r²SCAN+rVV10": 5.37, "PBEsol": 4.82, "RPBE": 5.23}, {"member": "ScAl (Al site)", "note": "In the lowest interstitial at least one of the host's atoms has left its own site, which may take a high barrier. The values assume that such an atom stays near, though it may go off altogether and leave the guest with a vacancy. Its own record lists a doubt.", "r²SCAN": 2.47, "r²SCAN+rVV10": 2.23, "PBEsol": 1.89, "RPBE": 2.51}, {"member": "ScAl (Sc site)", "note": "In the lowest interstitial at least one of the host's atoms has left its own site, which may take a high barrier. The values assume that such an atom stays near, though it may go off altogether and leave the guest with a vacancy. Its own record lists a doubt.", "r²SCAN": 2.92, "r²SCAN+rVV10": 2.72, "PBEsol": 2.52, "RPBE": 2.92}, {"member": "TiAl (Al site)", "note": "In the lowest interstitial at least one of the host's atoms has left its own site, which may take a high barrier. The values assume that such an atom stays near, though it may go off altogether and leave the guest with a vacancy. Its own record lists a doubt.", "r²SCAN": 2.52, "r²SCAN+rVV10": 2.24, "PBEsol": 1.89, "RPBE": 2.75}, {"member": "TiAl (Ti site)", "note": "In the lowest interstitial at least one of the host's atoms has left its own site, which may take a high barrier. The values assume that such an atom stays near, though it may go off altogether and leave the guest with a vacancy. That vacancy isn't a plain one: with the guest a host atom takes another element's site. Its own record lists a doubt.", "r²SCAN": 2.64, "r²SCAN+rVV10": 2.37, "PBEsol": 1.94, "RPBE": 2.79}, {"member": "TiAl₃ (Al site)", "note": "In the lowest interstitial at least one of the host's atoms has left its own site, which may take a high barrier. The values assume that such an atom stays near, though it may go off altogether and leave the guest with a vacancy. Al has 2 kinds of site, and its lowest vacancy found is on the Wyckoff site 2b alone, and on the site 4d with the guest, so the binding energy includes that move. Its own record lists a doubt.", "r²SCAN": 2.25, "r²SCAN+rVV10": 1.98, "PBEsol": 1.61, "RPBE": 2.45}, {"member": "TiAl₃ (Ti site)", "note": "In the lowest interstitial at least one of the host's atoms has left its own site, which may take a high barrier. The values assume that such an atom stays near, though it may go off altogether and leave the guest with a vacancy. That vacancy isn't a plain one: with the guest a host atom takes another element's site. Its own record lists a doubt.", "r²SCAN": 4.71, "r²SCAN+rVV10": 4.46, "PBEsol": 3.86, "RPBE": 4.58}, {"member": "CoAl (Al site)", "note": "Its own record lists a doubt.", "r²SCAN": 6.47, "r²SCAN+rVV10": 6.19, "PBEsol": 5.09, "RPBE": 5.95}, {"member": "CoAl (Co site)", "note": "Its own record lists a doubt.", "r²SCAN": 8.11, "r²SCAN+rVV10": 7.86, "PBEsol": 6.92, "RPBE": 7.37}, {"member": "NiAl (Al site)", "note": "In the lowest interstitial at least one of the host's atoms has left its own site, which may take a high barrier. The values assume that such an atom stays near, though it may go off altogether and leave the guest with a vacancy. That vacancy isn't a plain one: when alone a host atom takes another element's site. Its own record lists a doubt.", "r²SCAN": 5.3, "r²SCAN+rVV10": 5.04, "PBEsol": 4.3, "RPBE": 4.92}, {"member": "NiAl (Ni site)", "note": "In the lowest interstitial at least one of the host's atoms has left its own site, which may take a high barrier. The values assume that such an atom stays near, though it may go off altogether and leave the guest with a vacancy. Its own record lists a doubt.", "r²SCAN": 6.87, "r²SCAN+rVV10": 6.63, "PBEsol": 5.92, "RPBE": 6.37}, {"member": "Ni₂Al₃ (Al site)", "note": "In the lowest interstitial at least one of the host's atoms has left its own site, which may take a high barrier. The values assume that such an atom stays near, though it may go off altogether and leave the guest with a vacancy. By the quicker settings, the guest in the undisturbed crystal lies about 1.4 eV higher, and would have a higher solution energy, a stronger binding to vacancies and perhaps a lower barrier, by up to that much. Al has 2 kinds of site, and its lowest vacancy found is on the Wyckoff site 1a alone, and on the site 2d with the guest, so the binding energy includes that move. Its own record lists a doubt.", "r²SCAN": 3.44, "r²SCAN+rVV10": 3.18, "PBEsol": 2.77, "RPBE": 3.44}, {"member": "Ni₂Al₃ (Ni site)", "note": "In the lowest interstitial at least one of the host's atoms has left its own site, which may take a high barrier. The values assume that such an atom stays near, though it may go off altogether and leave the guest with a vacancy. By the quicker settings, the guest in the undisturbed crystal lies about 1.4 eV higher, and would have a higher solution energy, a stronger binding to vacancies and perhaps a lower barrier, by up to that much. That vacancy isn't a plain one: with the guest a host atom takes another element's site. Its own record lists a doubt.", "r²SCAN": 5.24, "r²SCAN+rVV10": 4.98, "PBEsol": 4.59, "RPBE": 5.07}, {"member": "Ni₃Al (Al site)", "note": "In the lowest interstitial at least one of the host's atoms has left its own site, which may take a high barrier. The values assume that such an atom stays near, though it may go off altogether and leave the guest with a vacancy. By the quicker settings, the guest in the undisturbed crystal lies about 1.2 eV higher, and would have a higher solution energy, a stronger binding to vacancies and perhaps a lower barrier, by up to that much. Its own record lists a doubt.", "r²SCAN": 3.87, "r²SCAN+rVV10": 3.59, "PBEsol": 3.08, "RPBE": 3.83}, {"member": "Ni₃Al (Ni site)", "note": "In the lowest interstitial at least one of the host's atoms has left its own site, which may take a high barrier. The values assume that such an atom stays near, though it may go off altogether and leave the guest with a vacancy. By the quicker settings, the guest in the undisturbed crystal lies about 1.2 eV higher, and would have a higher solution energy, a stronger binding to vacancies and perhaps a lower barrier, by up to that much. That vacancy isn't a plain one: with the guest a host atom takes another element's site. Its own record lists a doubt.", "r²SCAN": 3.06, "r²SCAN+rVV10": 2.81, "PBEsol": 2.38, "RPBE": 3.07}, {"member": "CuAl₂ (Al site)", "note": "Its own record lists a doubt.", "r²SCAN": 2.78, "r²SCAN+rVV10": 2.55, "PBEsol": 2.02, "RPBE": 2.51}, {"member": "CuAl₂ (Cu site)", "note": "That vacancy isn't a plain one: with the guest a host atom takes another element's site. Its own record lists a doubt.", "r²SCAN": 3.6, "r²SCAN+rVV10": 3.37, "PBEsol": 2.82}, {"member": "NbAl₃ (Al site)", "note": "In the lowest interstitial at least one of the host's atoms has left its own site, which may take a high barrier. The values assume that such an atom stays near, though it may go off altogether and leave the guest with a vacancy. Al has 2 kinds of site, and its lowest vacancy found is on the Wyckoff site 2b alone, and on the site 4d with the guest, so the binding energy includes that move. Its own record lists a doubt.", "r²SCAN": 4.6, "r²SCAN+rVV10": 4.33, "PBEsol": 3.71, "RPBE": 4.49}, {"member": "NbAl₃ (Nb site)", "note": "In the lowest interstitial at least one of the host's atoms has left its own site, which may take a high barrier. The values assume that such an atom stays near, though it may go off altogether and leave the guest with a vacancy. Its own record lists a doubt.", "r²SCAN": 6.51, "r²SCAN+rVV10": 6.27, "PBEsol": 5.38, "RPBE": 5.96}, {"member": "RuAl (Al site)", "note": "In the lowest interstitial at least one of the host's atoms has left its own site, which may take a high barrier. The values assume that such an atom stays near, though it may go off altogether and leave the guest with a vacancy. That vacancy isn't a plain one: when alone a host atom takes another element's site. Its own record lists a doubt.", "r²SCAN": 3.46, "r²SCAN+rVV10": 3.17, "PBEsol": 2.75, "RPBE": 3.67}, {"member": "RuAl (Ru site)", "note": "In the lowest interstitial at least one of the host's atoms has left its own site, which may take a high barrier. The values assume that such an atom stays near, though it may go off altogether and leave the guest with a vacancy. That vacancy isn't a plain one: with the guest a host atom takes another element's site. Its own record lists a doubt.", "r²SCAN": 3.89, "r²SCAN+rVV10": 3.63, "PBEsol": 3.33, "RPBE": 4.17}, {"member": "Ru₂Al₃ (Al site)", "note": "In the lowest interstitial at least one of the host's atoms has left its own site, which may take a high barrier. The values assume that such an atom stays near, though it may go off altogether and leave the guest with a vacancy. By the quicker settings, the guest in the undisturbed crystal lies about 2.7 eV higher, and would have a higher solution energy, a stronger binding to vacancies and perhaps a lower barrier, by up to that much. Al has 2 kinds of site, and its lowest vacancy found is on the Wyckoff site 4e with or without the guest. Its own record lists a doubt.", "r²SCAN": 3.96, "r²SCAN+rVV10": 3.68, "PBEsol": 3.08, "RPBE": 3.92}, {"member": "Ru₂Al₃ (Ru site)", "note": "In the lowest interstitial at least one of the host's atoms has left its own site, which may take a high barrier. The values assume that such an atom stays near, though it may go off altogether and leave the guest with a vacancy. By the quicker settings, the guest in the undisturbed crystal lies about 2.7 eV higher, and would have a higher solution energy, a stronger binding to vacancies and perhaps a lower barrier, by up to that much. That vacancy isn't a plain one: with the guest a host atom takes another element's site. Its own record lists a doubt.", "r²SCAN": 4.99, "r²SCAN+rVV10": 4.71, "PBEsol": 4.03, "RPBE": 4.9}, {"member": "RhAl (Al site)", "note": "Its own record lists a doubt.", "r²SCAN": 7.17, "r²SCAN+rVV10": 6.96, "PBEsol": 6.01, "RPBE": 6.47}, {"member": "RhAl (Rh site)", "note": "Its own record lists a doubt.", "r²SCAN": 8.1, "r²SCAN+rVV10": 7.89, "PBEsol": 7.0, "RPBE": 7.46}, {"member": "OsAl (Al site)", "note": "In the lowest interstitial at least one of the host's atoms has left its own site, which may take a high barrier. The values assume that such an atom stays near, though it may go off altogether and leave the guest with a vacancy. That vacancy isn't a plain one: when alone a host atom takes another element's site. Its own record lists a doubt.", "r²SCAN": 4.86, "r²SCAN+rVV10": 4.55, "PBEsol": 4.07, "RPBE": 4.99}, {"member": "OsAl (Os site)", "note": "In the lowest interstitial at least one of the host's atoms has left its own site, which may take a high barrier. The values assume that such an atom stays near, though it may go off altogether and leave the guest with a vacancy. Its own record lists a doubt.", "r²SCAN": 4.5, "r²SCAN+rVV10": 4.23, "PBEsol": 3.81, "RPBE": 4.53}, {"member": "IrAl (Al site)", "note": "Its own record lists a doubt.", "r²SCAN": 8.71, "r²SCAN+rVV10": 8.47, "PBEsol": 7.24, "RPBE": 7.72}, {"member": "IrAl (Ir site)", "note": "Its own record lists a doubt.", "r²SCAN": 8.7, "r²SCAN+rVV10": 8.46, "PBEsol": 7.31, "RPBE": 7.81}, {"member": "PtAl₂ (Al site)", "note": "In the lowest interstitial at least one of the host's atoms has left its own site, which may take a high barrier. The values assume that such an atom stays near, though it may go off altogether and leave the guest with a vacancy. By the quicker settings, the guest in the undisturbed crystal lies about 3.6 eV higher, and would have a higher solution energy, a stronger binding to vacancies and perhaps a lower barrier, by up to that much. Its own record lists a doubt.", "r²SCAN": 3.11, "r²SCAN+rVV10": 2.89, "PBEsol": 2.53, "RPBE": 3.1}, {"member": "PtAl₂ (Pt site)", "note": "In the lowest interstitial at least one of the host's atoms has left its own site, which may take a high barrier. The values assume that such an atom stays near, though it may go off altogether and leave the guest with a vacancy. By the quicker settings, the guest in the undisturbed crystal lies about 3.6 eV higher, and would have a higher solution energy, a stronger binding to vacancies and perhaps a lower barrier, by up to that much. Its own record lists a doubt.", "r²SCAN": 3.42, "r²SCAN+rVV10": 3.21, "PBEsol": 2.98, "RPBE": 3.5}]}, {"quantity": "the static binding energy of an interstitial guest to the vacancy, positive where they attract, in eV", "methods_and_checks": ["Calculated in VASP, in an ideal crystal, at r²SCAN's structures, which began from learned potentials' searches. The other methods are single points. We found no sound measurement for this sort of guest and host, so these values are unchecked."], "members": [{"member": "Al₃Sc (Al site)", "note": "In the lowest interstitial at least one of the host's atoms has left its own site, which may take a high barrier. The values assume that such an atom stays near, though it may go off altogether and leave the guest with a vacancy. Its own record lists a doubt.", "r²SCAN": 3.99, "r²SCAN+rVV10": 4.1, "PBEsol": 4.26, "RPBE": 3.66}, {"member": "Al₃Sc (Sc site)", "note": "In the lowest interstitial at least one of the host's atoms has left its own site, which may take a high barrier. The values assume that such an atom stays near, though it may go off altogether and leave the guest with a vacancy. That vacancy isn't a plain one: with the guest a host atom takes another element's site. Its own record lists a doubt.", "r²SCAN": 2.44, "r²SCAN+rVV10": 2.54, "PBEsol": 2.84, "RPBE": 2.35}, {"member": "ScAl (Al site)", "note": "In the lowest interstitial at least one of the host's atoms has left its own site, which may take a high barrier. The values assume that such an atom stays near, though it may go off altogether and leave the guest with a vacancy. Its own record lists a doubt.", "r²SCAN": 3.79, "r²SCAN+rVV10": 3.9, "PBEsol": 4.01, "RPBE": 3.4}, {"member": "ScAl (Sc site)", "note": "In the lowest interstitial at least one of the host's atoms has left its own site, which may take a high barrier. The values assume that such an atom stays near, though it may go off altogether and leave the guest with a vacancy. Its own record lists a doubt.", "r²SCAN": 3.17, "r²SCAN+rVV10": 3.23, "RPBE": 2.79}, {"member": "TiAl (Al site)", "note": "In the lowest interstitial at least one of the host's atoms has left its own site, which may take a high barrier. The values assume that such an atom stays near, though it may go off altogether and leave the guest with a vacancy. Its own record lists a doubt.", "r²SCAN": 6.88, "r²SCAN+rVV10": 6.99, "PBEsol": 6.51, "RPBE": 6.17}, {"member": "TiAl (Ti site)", "note": "In the lowest interstitial at least one of the host's atoms has left its own site, which may take a high barrier. The values assume that such an atom stays near, though it may go off altogether and leave the guest with a vacancy. That vacancy isn't a plain one: with the guest a host atom takes another element's site. Its own record lists a doubt.", "r²SCAN": 5.77, "r²SCAN+rVV10": 5.88, "PBEsol": 5.55, "RPBE": 5.21}, {"member": "TiAl₃ (Al site)", "note": "In the lowest interstitial at least one of the host's atoms has left its own site, which may take a high barrier. The values assume that such an atom stays near, though it may go off altogether and leave the guest with a vacancy. Al has 2 kinds of site, and its lowest vacancy found is on the Wyckoff site 2b alone, and on the site 4d with the guest, so the binding energy includes that move. Its own record lists a doubt.", "r²SCAN": 5.44, "r²SCAN+rVV10": 5.54, "PBEsol": 5.48, "RPBE": 5.01}, {"member": "TiAl₃ (Ti site)", "note": "In the lowest interstitial at least one of the host's atoms has left its own site, which may take a high barrier. The values assume that such an atom stays near, though it may go off altogether and leave the guest with a vacancy. That vacancy isn't a plain one: with the guest a host atom takes another element's site. Its own record lists a doubt.", "r²SCAN+rVV10": 3.23, "PBEsol": 3.26, "RPBE": 2.99}, {"member": "CoAl (Al site)", "note": "Its own record lists a doubt.", "r²SCAN": 10.4, "r²SCAN+rVV10": 10.58, "PBEsol": 9.76, "RPBE": 8.87}, {"member": "CoAl (Co site)", "note": "Its own record lists a doubt.", "r²SCAN": 6.55, "r²SCAN+rVV10": 6.66, "PBEsol": 5.84, "RPBE": 5.58}, {"member": "NiAl (Al site)", "note": "In the lowest interstitial at least one of the host's atoms has left its own site, which may take a high barrier. The values assume that such an atom stays near, though it may go off altogether and leave the guest with a vacancy. That vacancy isn't a plain one: when alone a host atom takes another element's site. Its own record lists a doubt.", "r²SCAN": 7.02, "r²SCAN+rVV10": 7.13, "PBEsol": 6.75, "RPBE": 6.26}, {"member": "NiAl (Ni site)", "note": "In the lowest interstitial at least one of the host's atoms has left its own site, which may take a high barrier. The values assume that such an atom stays near, though it may go off altogether and leave the guest with a vacancy. Its own record lists a doubt.", "r²SCAN": 4.25, "r²SCAN+rVV10": 4.34, "PBEsol": 4.07, "RPBE": 3.81}, {"member": "Ni₂Al₃ (Al site)", "note": "In the lowest interstitial at least one of the host's atoms has left its own site, which may take a high barrier. The values assume that such an atom stays near, though it may go off altogether and leave the guest with a vacancy. By the quicker settings, the guest in the undisturbed crystal lies about 1.4 eV higher, and would have a higher solution energy, a stronger binding to vacancies and perhaps a lower barrier, by up to that much. Al has 2 kinds of site, and its lowest vacancy found is on the Wyckoff site 1a alone, and on the site 2d with the guest, so the binding energy includes that move. Its own record lists a doubt.", "r²SCAN": 4.21, "r²SCAN+rVV10": 4.23, "PBEsol": 4.11, "RPBE": 3.69}, {"member": "Ni₂Al₃ (Ni site)", "note": "In the lowest interstitial at least one of the host's atoms has left its own site, which may take a high barrier. The values assume that such an atom stays near, though it may go off altogether and leave the guest with a vacancy. By the quicker settings, the guest in the undisturbed crystal lies about 1.4 eV higher, and would have a higher solution energy, a stronger binding to vacancies and perhaps a lower barrier, by up to that much. That vacancy isn't a plain one: with the guest a host atom takes another element's site. Its own record lists a doubt.", "r²SCAN": 1.34, "r²SCAN+rVV10": 1.3, "PBEsol": 1.2, "RPBE": 1.24}, {"member": "Ni₃Al (Al site)", "note": "In the lowest interstitial at least one of the host's atoms has left its own site, which may take a high barrier. The values assume that such an atom stays near, though it may go off altogether and leave the guest with a vacancy. By the quicker settings, the guest in the undisturbed crystal lies about 1.2 eV higher, and would have a higher solution energy, a stronger binding to vacancies and perhaps a lower barrier, by up to that much. Its own record lists a doubt.", "r²SCAN": 6.5, "r²SCAN+rVV10": 6.71, "PBEsol": 6.71, "RPBE": 5.77}, {"member": "Ni₃Al (Ni site)", "note": "In the lowest interstitial at least one of the host's atoms has left its own site, which may take a high barrier. The values assume that such an atom stays near, though it may go off altogether and leave the guest with a vacancy. By the quicker settings, the guest in the undisturbed crystal lies about 1.2 eV higher, and would have a higher solution energy, a stronger binding to vacancies and perhaps a lower barrier, by up to that much. That vacancy isn't a plain one: with the guest a host atom takes another element's site. Its own record lists a doubt.", "r²SCAN": 5.13, "r²SCAN+rVV10": 5.32, "PBEsol": 5.14, "RPBE": 4.5}, {"member": "CuAl₂ (Al site)", "note": "Its own record lists a doubt.", "r²SCAN+rVV10": 3.3, "PBEsol": 3.42, "RPBE": 2.79}, {"member": "CuAl₂ (Cu site)", "note": "That vacancy isn't a plain one: with the guest a host atom takes another element's site. Its own record lists a doubt.", "r²SCAN+rVV10": 2.22, "PBEsol": 2.25, "RPBE": 1.86}, {"member": "NbAl₃ (Al site)", "note": "In the lowest interstitial at least one of the host's atoms has left its own site, which may take a high barrier. The values assume that such an atom stays near, though it may go off altogether and leave the guest with a vacancy. Al has 2 kinds of site, and its lowest vacancy found is on the Wyckoff site 2b alone, and on the site 4d with the guest, so the binding energy includes that move. Its own record lists a doubt.", "r²SCAN": 6.51, "r²SCAN+rVV10": 6.6, "PBEsol": 6.34, "RPBE": 5.9}, {"member": "NbAl₃ (Nb site)", "note": "In the lowest interstitial at least one of the host's atoms has left its own site, which may take a high barrier. The values assume that such an atom stays near, though it may go off altogether and leave the guest with a vacancy. Its own record lists a doubt.", "r²SCAN": 4.96, "r²SCAN+rVV10": 5.0, "PBEsol": 4.85, "RPBE": 4.72}, {"member": "RuAl (Al site)", "note": "In the lowest interstitial at least one of the host's atoms has left its own site, which may take a high barrier. The values assume that such an atom stays near, though it may go off altogether and leave the guest with a vacancy. That vacancy isn't a plain one: when alone a host atom takes another element's site. Its own record lists a doubt.", "r²SCAN": 8.76, "r²SCAN+rVV10": 8.96, "PBEsol": 8.82, "RPBE": 8.18}, {"member": "RuAl (Ru site)", "note": "In the lowest interstitial at least one of the host's atoms has left its own site, which may take a high barrier. The values assume that such an atom stays near, though it may go off altogether and leave the guest with a vacancy. That vacancy isn't a plain one: with the guest a host atom takes another element's site. Its own record lists a doubt.", "r²SCAN": 6.26, "r²SCAN+rVV10": 6.43, "PBEsol": 6.2, "RPBE": 5.74}, {"member": "Ru₂Al₃ (Al site)", "note": "In the lowest interstitial at least one of the host's atoms has left its own site, which may take a high barrier. The values assume that such an atom stays near, though it may go off altogether and leave the guest with a vacancy. By the quicker settings, the guest in the undisturbed crystal lies about 2.7 eV higher, and would have a higher solution energy, a stronger binding to vacancies and perhaps a lower barrier, by up to that much. Al has 2 kinds of site, and its lowest vacancy found is on the Wyckoff site 4e with or without the guest. Its own record lists a doubt.", "r²SCAN": 7.92, "r²SCAN+rVV10": 8.07, "PBEsol": 7.71, "RPBE": 7.18}, {"member": "Ru₂Al₃ (Ru site)", "note": "In the lowest interstitial at least one of the host's atoms has left its own site, which may take a high barrier. The values assume that such an atom stays near, though it may go off altogether and leave the guest with a vacancy. By the quicker settings, the guest in the undisturbed crystal lies about 2.7 eV higher, and would have a higher solution energy, a stronger binding to vacancies and perhaps a lower barrier, by up to that much. That vacancy isn't a plain one: with the guest a host atom takes another element's site. Its own record lists a doubt.", "r²SCAN": 6.26, "r²SCAN+rVV10": 6.4, "PBEsol": 6.03, "RPBE": 5.64}, {"member": "RhAl (Al site)", "note": "Its own record lists a doubt.", "r²SCAN": 7.4, "r²SCAN+rVV10": 7.66, "PBEsol": 7.64, "RPBE": 6.77}, {"member": "RhAl (Rh site)", "note": "Its own record lists a doubt.", "r²SCAN+rVV10": 6.62, "PBEsol": 6.41, "RPBE": 5.75}, {"member": "OsAl (Al site)", "note": "In the lowest interstitial at least one of the host's atoms has left its own site, which may take a high barrier. The values assume that such an atom stays near, though it may go off altogether and leave the guest with a vacancy. That vacancy isn't a plain one: when alone a host atom takes another element's site. Its own record lists a doubt.", "r²SCAN": 8.77, "r²SCAN+rVV10": 8.94, "PBEsol": 8.67, "RPBE": 8.05}, {"member": "OsAl (Os site)", "note": "In the lowest interstitial at least one of the host's atoms has left its own site, which may take a high barrier. The values assume that such an atom stays near, though it may go off altogether and leave the guest with a vacancy. Its own record lists a doubt.", "r²SCAN": 7.46, "r²SCAN+rVV10": 7.59, "PBEsol": 7.29, "RPBE": 6.95}, {"member": "IrAl (Al site)", "note": "Its own record lists a doubt.", "r²SCAN+rVV10": 7.28, "PBEsol": 7.4, "RPBE": 6.52}, {"member": "IrAl (Ir site)", "note": "Its own record lists a doubt.", "r²SCAN+rVV10": 6.53, "PBEsol": 6.43, "RPBE": 5.76}, {"member": "PtAl₂ (Al site)", "note": "In the lowest interstitial at least one of the host's atoms has left its own site, which may take a high barrier. The values assume that such an atom stays near, though it may go off altogether and leave the guest with a vacancy. By the quicker settings, the guest in the undisturbed crystal lies about 3.6 eV higher, and would have a higher solution energy, a stronger binding to vacancies and perhaps a lower barrier, by up to that much. Its own record lists a doubt.", "r²SCAN": 1.59, "r²SCAN+rVV10": 1.64, "PBEsol": 1.69, "RPBE": 1.43}, {"member": "PtAl₂ (Pt site)", "note": "In the lowest interstitial at least one of the host's atoms has left its own site, which may take a high barrier. The values assume that such an atom stays near, though it may go off altogether and leave the guest with a vacancy. By the quicker settings, the guest in the undisturbed crystal lies about 3.6 eV higher, and would have a higher solution energy, a stronger binding to vacancies and perhaps a lower barrier, by up to that much. Its own record lists a doubt.", "r²SCAN": 2.74, "r²SCAN+rVV10": 2.68, "PBEsol": 2.32, "RPBE": 2.5}]}]}